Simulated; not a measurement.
{"property": "how strain changes a point defect's energies", "host": "germanium", "formula": "Ge", "defect": "Ir on a site of Ge", "symbol": "Ir_Ge", "method": "Plane-wave PAW DFT, in a supercell of 256 sites with one k-point away from Γ, Gaussian smearing of 0.01 eV and no symmetry, at 0 K and without vibrations, dispersion or spin–orbit coupling. Each charge starts from its own lowest site, structure and spin, which a search of many sites, rebonded shapes and random moves had found in r²SCAN and HSE06, without strain. Other low shapes or spins were tried again here, and any that came lower was taken. HSE06 relaxed the atoms to 0.005 eV/Å without strain, and to 0.01 at each strain of the series. DD-r²SCAN and r²SCAN each moved the atoms again, without strain. Each method has its own lattice and elastic constants, and its cutoff's middle is 390 eV in HSE06, 570 eV in DD-r²SCAN and 570 eV in r²SCAN. DD-r²SCAN is a dielectric-dependent global hybrid on r²SCAN, whose 5.8% of exact exchange is the inverse of r²SCAN's optical permittivity. Each relaxed cell was searched for lower electronic states, with an open shell's net spin held. A strained one starts from the unstrained structure and magnetic order, so another form may come lower under strain. Dipoles come from the stress less the perfect supercell's, averaged over the defect's own symmetry. Charged formation energies have Kumagai and Oba's correction, with r²SCAN's static permittivity and its slope in the strain. Their dipoles take the band edge's own slope, in place of the program's estimated offset.", "known_error": "Against measurements, and as a share of their mean size, HSE06 missed the volumes of 12 dopants in Si, Ge, GaAs and diamond by 20% on average, the pressure shifts of 16 levels in Si, Ge, GaAs and InP by 19%, and the traceless dipoles of 6 defects in Si and diamond by 26%, with every clear sign right. Most of those levels' shifts are largely the band's own. No other host was checked, and so no oxide or nitride.", "definitions": "Strain and stress are positive in tension. The conventional cell's a lies along x and its b in the plane of x and y, and tensors are listed as xx, yy, zz, yz, xz and xy. The elastic dipole is minus the formation energy's slope in the strain, with the atoms' chemical potentials fixed. The relaxation volume is that energy's slope in the pressure, where 1 Å³ is 6.24 meV/GPa. It's the crystal's change of volume at a fixed number of sites. An atom's listed neighbours are only its nearest, and may leave out bonds that are over about a tenth longer. A charged defect's values depend on where its electrons go, and have the Fermi level tied to the valence band's top unless they name the conduction band. Where a strain splits either edge, dipoles and slopes take its mean, while the series takes the highest valence state and the lowest conduction one. Germanium's gap and conduction edge are taken at L, as in the real crystal, though a method can put Γ lower. Under biaxial strain the crystal is a film on the named plane with a free face, and under uniaxial stress a bar along the named direction with free sides, both by linear elasticity. Slopes are for the printed orientation under each equivalent plane or direction. The series takes at each sign the one that lowers the energy most, as if the defect could turn. Each charge is oriented and turned by itself, so the difference of two charges' printed slopes needn't be a level's.", "notes": ["In this host relaxation volumes, and the slopes that follow from them, depend on the supercell's size. In r²SCAN a larger supercell changed 9 of 13 tested states' relaxation volumes in this host by 12 to 36%.", "At the charge -1: Another spin lay close in the search, so the spin is uncertain."], "host_crystal": {"space_group": "Fd-3m", "a_b_c_Å": {"HSE06": [5.686, 5.686, 5.686], "DD-r²SCAN": [5.667, 5.667, 5.667], "r²SCAN": [5.676, 5.676, 5.676]}, "volume_per_atom_Å3": {"HSE06": 22.98, "DD-r²SCAN": 22.75, "r²SCAN": 22.86}, "bulk_modulus_GPa": {"HSE06": 72, "DD-r²SCAN": 74, "r²SCAN": 72}, "elastic_constants_in_HSE06_GPa": {"C11": 128, "C12": 44, "C44": 68}, "band_gap_eV": {"HSE06": 0.74, "DD-r²SCAN": 0.67, "r²SCAN": 0.43}, "gap_under_pressure_meV_per_GPa": {"HSE06": 50.6, "DD-r²SCAN": 48.4, "r²SCAN": 46.5}, "dipole_to_add_per_unit_charge_for_the_conduction_band_in_HSE06_eV": [3.7, 3.7, 3.7, 0.0, 0.0, 0.0]}, "states": [{"charge": 1, "net_spin_μB": 0, "structure_in_HSE06": {"point_group_within_0.04_Å": "-43m", "in_words": "One Ir has 4 Ge at 2.39 Å, and lies on a site of Ge, which in the perfect crystal has 4 neighbours at a mean 2.46 Å.", "nearest_atoms_Å": ["Ir 0.00 0.00 0.00", "Ge 1.38 -1.38 -1.38", "Ge -1.38 1.38 -1.38", "Ge -1.38 -1.38 1.38", "Ge 1.38 1.38 1.38"]}, "Bader_charges_and_volumes_in_HSE06": "Ir -0.80 e and 28.0 Å³", "elastic_dipole_eV": {"HSE06": [-1.5, -1.5, -1.5, 0.0, 0.0, 0.0], "DD-r²SCAN": [-1.3, -1.3, -1.3, 0.0, 0.0, 0.0], "r²SCAN": [-1.2, -1.2, -1.2, 0.0, 0.0, 0.0]}, "relaxation_volume_Å3": {"HSE06": -3.4, "DD-r²SCAN": -2.8, "r²SCAN": -2.6}, "relaxation_volume_with_the_Fermi_level_at_the_conduction_band_Å3": {"HSE06": 4.7, "DD-r²SCAN": 5.0, "r²SCAN": 4.8}, "slopes_of_the_formation_energy": {"meV_per_%_of_biaxial_strain": {"(0 0 1), (0 1 0), (1 0 0)": {"HSE06": 20, "DD-r²SCAN": 17, "r²SCAN": 15}}, "meV_per_%_of_strain_under_uniaxial_stress": {"[1 1 0], [1 -1 0], [1 0 -1], [0 1 1], [1 0 1], [0 1 -1]": {"HSE06": 10, "DD-r²SCAN": 8, "r²SCAN": 8}}}}, {"charge": 0, "net_spin_μB": 1, "structure_in_HSE06": {"point_group_within_0.04_Å": "mm2", "in_words": "One Ir has 4 Ge at 2.38 Å, and lies on a site of Ge, which in the perfect crystal has 4 neighbours at a mean 2.46 Å. The largest moments, in μB, are 0.29 on Ir.", "nearest_atoms_Å": ["Ir 0.00 0.00 0.00", "Ge -1.33 1.44 -1.34", "Ge 1.34 1.44 1.34", "Ge 1.45 -1.21 -1.45", "Ge -1.45 -1.21 1.45"]}, "Bader_charges_and_volumes_in_HSE06": "Ir -0.82 e and 28.0 Å³", "elastic_dipole_eV": {"HSE06": [-0.6, -3.6, -0.6, 0.0, -3.9, 0.0], "DD-r²SCAN": [-0.3, -3.3, -0.3, 0.0, -3.9, 0.0], "r²SCAN": [-0.3, -3.1, -0.3, 0.0, -3.7, 0.0]}, "relaxation_volume_Å3": {"HSE06": -3.5, "DD-r²SCAN": -2.9, "r²SCAN": -2.7}, "slopes_of_the_formation_energy": {"meV_per_%_of_biaxial_strain": {"(0 0 1), (1 0 0)": {"HSE06": 38, "DD-r²SCAN": 34, "r²SCAN": 32}, "(0 1 0)": {"HSE06": -14, "DD-r²SCAN": -17, "r²SCAN": -17}}, "meV_per_%_of_strain_under_uniaxial_stress": {"[1 1 0], [1 -1 0], [0 1 1], [0 1 -1]": {"HSE06": 19, "DD-r²SCAN": 17, "r²SCAN": 16}, "[1 0 -1]": {"HSE06": -47, "DD-r²SCAN": -48, "r²SCAN": -46}, "[1 0 1]": {"HSE06": 33, "DD-r²SCAN": 31, "r²SCAN": 29}}}}, {"charge": -1, "net_spin_μB": 0, "structure_in_HSE06": {"point_group_within_0.04_Å": "mm2", "in_words": "One Ir has 4 Ge at 2.36 Å, and lies 0.25 Å from a site of Ge, which in the perfect crystal has 4 neighbours at a mean 2.46 Å.", "nearest_atoms_Å": ["Ir 0.00 0.00 0.00", "Ge 1.52 -0.98 -1.52", "Ge -1.28 1.52 -1.28", "Ge -1.52 -0.98 1.52", "Ge 1.28 1.52 1.28"]}, "Bader_charges_and_volumes_in_HSE06": "Ir -0.83 e and 27.4 Å³", "elastic_dipole_eV": {"HSE06": [0.4, -5.9, 0.4, 0.0, -7.7, 0.0], "DD-r²SCAN": [0.8, -5.4, 0.8, 0.0, -7.6, 0.0], "r²SCAN": [0.9, -5.0, 0.9, 0.0, -7.2, 0.0]}, "relaxation_volume_Å3": {"HSE06": -3.7, "DD-r²SCAN": -2.8, "r²SCAN": -2.4}, "relaxation_volume_with_the_Fermi_level_at_the_conduction_band_Å3": {"HSE06": -11.8, "DD-r²SCAN": -10.5, "r²SCAN": -9.8}, "slopes_of_the_formation_energy": {"meV_per_%_of_biaxial_strain": {"(0 0 1), (1 0 0)": {"HSE06": 58, "DD-r²SCAN": 52, "r²SCAN": 47}, "(0 1 0)": {"HSE06": -50, "DD-r²SCAN": -54, "r²SCAN": -52}}, "meV_per_%_of_strain_under_uniaxial_stress": {"[1 1 0], [1 -1 0], [0 1 1], [0 1 -1]": {"HSE06": 28, "DD-r²SCAN": 25, "r²SCAN": 23}, "[1 0 -1]": {"HSE06": -103, "DD-r²SCAN": -104, "r²SCAN": -98}, "[1 0 1]": {"HSE06": 55, "DD-r²SCAN": 51, "r²SCAN": 47}}}}], "levels": [{"transition": "(+1/0)", "above_the_valence_band_eV": {"HSE06": 0.35, "DD-r²SCAN": 0.33, "r²SCAN": 0.26}, "growth_of_its_distance_from_the_valence_band_meV_per_GPa": {"HSE06": -1, "DD-r²SCAN": -1, "r²SCAN": 0}, "growth_of_its_distance_from_the_conduction_band_meV_per_GPa": {"HSE06": 51, "DD-r²SCAN": 49, "r²SCAN": 47}}, {"transition": "(0/-1)", "notes": ["In r²SCAN it lies outside the gap."], "above_the_valence_band_eV": {"HSE06": 0.52, "DD-r²SCAN": 0.53, "r²SCAN": 0.44}, "growth_of_its_distance_from_the_valence_band_meV_per_GPa": {"HSE06": -1, "DD-r²SCAN": 1, "r²SCAN": 2}, "growth_of_its_distance_from_the_conduction_band_meV_per_GPa": {"HSE06": 52, "DD-r²SCAN": 48, "r²SCAN": 45}}], "agreement_of_the_methods": "Each of the defect's volumes and slopes has 3 methods. Of the 19 that aren't close to zero, they agree on every sign, and their range is a median 16% of the largest size.", "series_in_HSE06": {"hydrostatic_pressure": {"volume_change_%": [-1.5, 0.0, 1.5], "pressure_GPa": [1.13, 0.0, -1.04], "band_gap_eV": [0.796, 0.74, 0.686], "charge_+1": {"change_in_formation_energy_meV": [-23, 0, 23], "the_same_at_the_conduction_band_meV": [32, 0, -31], "mean_distance_from_Ir_to_its_4_nearest_Ge_Å": [2.382, 2.39, 2.397]}, "charge_0": {"change_in_formation_energy_meV": [-24, 0, 23], "mean_distance_from_Ir_to_its_4_nearest_Ge_Å": [2.373, 2.38, 2.387]}, "charge_-1": {"change_in_formation_energy_meV": [-27, 0, 24], "mean_distance_from_Ir_to_its_4_nearest_Ge_Å": [2.356, 2.362, 2.368]}, "(+1/0)_above_the_valence_band_eV": [0.353, 0.354, 0.354], "(0/-1)_above_the_valence_band_eV": [0.522, 0.525, 0.525]}, "biaxial_strain_on_(0 0 1)_unless_another_is_named": {"strain_%": [-2.0, -1.0, 0.0, 1.0, 2.0], "stress_GPa": [-3.05, -1.47, 0.0, 1.36, 2.62], "volume_change_per_unit_strain": 1.3, "band_gap_eV": [0.715, 0.735, 0.74, 0.598, 0.45], "rise_of_the_valence_top_beyond_its_mean_slope_meV": [101, 48, 0, 91, 179], "what_spin–orbit_coupling_would_add_to_that_rise_meV": [1, 0, 0, -35, -54], "charge_+1": {"change_in_formation_energy_meV": [41, 23, 0, 106, 200], "the_same_at_the_conduction_band_meV": [16, 18, 0, -36, -90], "mean_distance_from_Ir_to_its_4_nearest_Ge_Å": [2.377, 2.383, 2.39, 2.396, 2.402]}, "charge_0": {"plane": ["(0 0 1)", "(0 0 1)", null, "(0 1 0)", "(0 1 0)"], "change_in_formation_energy_meV": [-172, -69, 0, -16, -36], "mean_distance_from_Ir_to_its_4_nearest_Ge_Å": [2.369, 2.375, 2.38, 2.386, 2.393]}, "charge_-1": {"plane": ["(0 0 1)", "(0 0 1)", null, "(0 1 0)", "(0 1 0)"], "change_in_formation_energy_meV": [-346, -147, 0, -141, -281], "mean_distance_from_Ir_to_its_4_nearest_Ge_Å": [2.352, 2.357, 2.362, 2.368, 2.374]}, "(+1/0)_above_the_valence_band_eV": [0.14, 0.261, 0.354, 0.231, 0.117], "(0/-1)_above_the_valence_band_eV": [0.351, 0.447, 0.525, 0.399, 0.28]}, "uniaxial_stress_along_[1 1 0]_unless_another_is_named": {"strain_%": [-1.0, 0.0, 1.0], "stress_GPa": [-1.42, 0.0, 1.35], "volume_change_per_unit_strain": 0.64, "band_gap_eV": [0.639, 0.74, 0.616], "rise_of_the_valence_top_beyond_its_mean_slope_meV": [68, 0, 44], "what_spin–orbit_coupling_would_add_to_that_rise_meV": [-27, 0, -12], "charge_+1": {"change_in_formation_energy_meV": [56, 0, 52], "the_same_at_the_conduction_band_meV": [-45, 0, -73], "mean_distance_from_Ir_to_its_4_nearest_Ge_Å": [2.387, 2.39, 2.393]}, "charge_0": {"direction": ["[1 0 1]", null, "[1 0 -1]"], "change_in_formation_energy_meV": [-36, 0, -46], "mean_distance_from_Ir_to_its_4_nearest_Ge_Å": [2.377, 2.38, 2.383]}, "charge_-1": {"direction": ["[1 0 1]", null, "[1 0 -1]"], "change_in_formation_energy_meV": [-126, 0, -145], "mean_distance_from_Ir_to_its_4_nearest_Ge_Å": [2.359, 2.362, 2.365]}, "(+1/0)_above_the_valence_band_eV": [0.262, 0.354, 0.256], "(0/-1)_above_the_valence_band_eV": [0.434, 0.525, 0.426]}}, "run_times": ["HSE06 relaxation and search for lower states of the perfect supercell, in the DFT code (256 atoms): 84 s on one H200.", "HSE06 relaxation and search for lower states, in the DFT code, 3 runs (256 atoms): 108 to 172 s each on one H100.", "HSE06 relaxations and searches for lower states under strain of the perfect supercell, in the DFT code, 6 runs (256 atoms): 146 to 286 s each on one H200.", "HSE06 relaxations and searches for lower states under strain, in the DFT code, 3 runs (256 atoms): 784 to 956 s each on one H100.", "r²SCAN relaxation and search for lower states of the perfect supercell, in the DFT code (256 atoms): 295 s on 32 vCPUs (AMD EPYC).", "r²SCAN relaxation, in the DFT code, 2 runs (256 atoms): 662 to 1,333 s each on 32 vCPUs (AMD EPYC 9755).", "HSE06 relaxation, in the DFT code, 2 runs (256 atoms): 45 to 53 s each on one H100.", "DD-r²SCAN relaxation and search for lower states of the perfect supercell, in the DFT code (256 atoms): 132 s on one H200.", "DD-r²SCAN relaxation and search for lower states, in the DFT code, 3 runs (256 atoms): 176 to 201 s each on one H100.", "r²SCAN relaxation and search for lower states, in the DFT code, 3 runs (256 atoms): 988 to 1,529 s each on 32 vCPUs (AMD EPYC 9755)."]}